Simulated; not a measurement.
{"series": "added HCl (1 for each (1×1) cell), on bare (001) faces of the class: oxide", "what_changes": "the material, and with it the slab's cell and thickness", "about": "These values are gathered from the members' own records, and the series may have further members that aren't given here. A pair of members is compared in the methods that have both. The methods disagree on it if two put it in opposite orders, each by more than any stated margin, and it's otherwise too close to tell if one is within that margin. Signs are counted likewise. A percentage is null where the mean size is within the margin. Agreement between methods doesn't show that they're right.", "quantities": [{"quantity": "the mean energy of HCl(g) → HCl(surface, split or whole), in eV", "methods_and_checks": [{"for": ["a rearranged form of bare anatase TiO₂(001), at 7.0 per nm²"], "about": "r²SCAN+rVV10, on the lowest structures that a search on learned potentials and DFT's relaxations found. A mean or a change counts from the starting surface. RPBE, rev-vdW-DF2 and HSE06 are single points on the r²SCAN+rVV10 structures and lattice, and of those only rev-vdW-DF2 has dispersion. The cell keeps the untreated lattice, so a modified layer can be strained. Energies have no zero-point, thermal or spin–orbit terms, and none is a barrier. These values haven't been checked against measurements. The starting surface is a rearranged form, which a search with nothing added found below the surface as it was first made."}, {"for": ["bare monoclinic WO₃(001), at 1.8 per nm²"], "about": "r²SCAN+rVV10, on the lowest structures that a search on learned potentials and DFT's relaxations found. A mean or a change counts from the starting surface. RPBE, rev-vdW-DF2 and HSE06 are single points on the r²SCAN+rVV10 structures and lattice, and of those only rev-vdW-DF2 has dispersion. The cell keeps the untreated lattice, so a modified layer can be strained. Energies have no zero-point, thermal or spin–orbit terms, and none is a barrier. These values haven't been checked against measurements."}], "members": [{"member": "a rearranged form of bare anatase TiO₂(001), at 7.0 per nm²", "note": "Back bonds broken in the cell: 4. Added atoms that lie beneath a neighbour, other than H on N, O or a halogen: 0. Atoms other than H, N, O, S and halogens that lie over 1.2 Å from the starting places that they best match: 2 Ti (up to 2.5 Å). Still whole: 3 of the 9 HCl. New bonds among the surface's own atoms: 6 Ti–O. These changes count from the rearranged start. Of the back bonds of the surface as it was first made it breaks fewer (3), so some may only undo that rearrangement. Formed, and still on the surface: 3 H₂O (3 bonded to an atom of the surface).", "r²SCAN+rVV10": -1.2, "RPBE": -0.41, "rev-vdW-DF2": -1.01, "HSE06": -0.87}, {"member": "bare monoclinic WO₃(001), at 1.8 per nm²", "note": "The added atoms lie on the surface, and break none of its back bonds. Still whole: 0 of the 2 HCl. Formed, and still on the surface: 1 H₂O (1 bonded to an atom of the surface).", "r²SCAN+rVV10": -0.92, "RPBE": 0.04, "rev-vdW-DF2": -0.75, "HSE06": -0.44}], "agreement": {"margin": 0.03, "all methods": {"on_each_member's_sign": {"agree": 1, "disagree": 1}, "on_each_pair's_order": {"agree": 1, "disagree": 0}}, "RPBE against r²SCAN+rVV10": {"on_each_member's_sign": {"agree": 1, "disagree": 1}, "on_each_pair's_order": {"agree": 1, "disagree": 0}, "mean_difference": 0.875, "mean_absolute_difference_as_percent_of_the_mean_size": 82.5, "mean_absolute_difference_in_changes_between_members_as_percent_of_their_mean_size": 60.7}, "rev-vdW-DF2 against r²SCAN+rVV10": {"on_each_member's_sign": {"agree": 2, "disagree": 0}, "on_each_pair's_order": {"agree": 1, "disagree": 0}, "mean_difference": 0.18, "mean_absolute_difference_as_percent_of_the_mean_size": 17.0, "mean_absolute_difference_in_changes_between_members_as_percent_of_their_mean_size": 7.1}, "HSE06 against r²SCAN+rVV10": {"on_each_member's_sign": {"agree": 2, "disagree": 0}, "on_each_pair's_order": {"agree": 1, "disagree": 0}, "mean_difference": 0.405, "mean_absolute_difference_as_percent_of_the_mean_size": 38.2, "mean_absolute_difference_in_changes_between_members_as_percent_of_their_mean_size": 53.6}}}, {"quantity": "the rise of the vacuum level over the slab's inside, in eV", "methods_and_checks": [{"for": ["a rearranged form of bare anatase TiO₂(001), at 7.0 per nm²"], "about": "r²SCAN+rVV10, on the lowest structures that a search on learned potentials and DFT's relaxations found. A mean or a change counts from the starting surface. RPBE, rev-vdW-DF2 and HSE06 are single points on the r²SCAN+rVV10 structures and lattice, and of those only rev-vdW-DF2 has dispersion. The cell keeps the untreated lattice, so a modified layer can be strained. Energies have no zero-point, thermal or spin–orbit terms, and none is a barrier. These values haven't been checked against measurements. The starting surface is a rearranged form, which a search with nothing added found below the surface as it was first made. A rebuilt layer's shift of levels depends on the structure that its search ended in, which all the methods share. In 76 such layers a second search moved it by a mean 22% (0.24 eV) in r²SCAN+rVV10, and by up to 2 eV, with a change of sign. It moved 78 plain overlayers' shifts by a mean 4%, and seven of those by 0.05 to 0.5 eV."}, {"for": ["bare monoclinic WO₃(001), at 1.8 per nm²"], "about": "r²SCAN+rVV10, on the lowest structures that a search on learned potentials and DFT's relaxations found. A mean or a change counts from the starting surface. RPBE, rev-vdW-DF2 and HSE06 are single points on the r²SCAN+rVV10 structures and lattice, and of those only rev-vdW-DF2 has dispersion. The cell keeps the untreated lattice, so a modified layer can be strained. Energies have no zero-point, thermal or spin–orbit terms, and none is a barrier. These values haven't been checked against measurements."}], "members": [{"member": "a rearranged form of bare anatase TiO₂(001), at 7.0 per nm²", "r²SCAN+rVV10": 0.58, "RPBE": 0.62, "rev-vdW-DF2": 0.51, "HSE06": 0.59}, {"member": "bare monoclinic WO₃(001), at 1.8 per nm²", "r²SCAN+rVV10": 0.04, "RPBE": 0.05, "rev-vdW-DF2": 0.01, "HSE06": 0.04}], "agreement": {"margin": 0.03, "all methods": {"on_each_member's_sign": {"agree": 1, "disagree": 0, "too_close_to_tell": 1}, "on_each_pair's_order": {"agree": 1, "disagree": 0}}, "RPBE against r²SCAN+rVV10": {"on_each_member's_sign": {"agree": 2, "disagree": 0}, "on_each_pair's_order": {"agree": 1, "disagree": 0}, "mean_difference": 0.025, "mean_absolute_difference_as_percent_of_the_mean_size": 8.1, "mean_absolute_difference_in_changes_between_members_as_percent_of_their_mean_size": 5.6}, "rev-vdW-DF2 against r²SCAN+rVV10": {"on_each_member's_sign": {"agree": 1, "disagree": 0, "too_close_to_tell": 1}, "on_each_pair's_order": {"agree": 1, "disagree": 0}, "mean_difference": -0.05, "mean_absolute_difference_as_percent_of_the_mean_size": 16.1, "mean_absolute_difference_in_changes_between_members_as_percent_of_their_mean_size": 7.4}, "HSE06 against r²SCAN+rVV10": {"on_each_member's_sign": {"agree": 2, "disagree": 0}, "on_each_pair's_order": {"agree": 1, "disagree": 0}, "mean_difference": 0.005, "mean_absolute_difference_as_percent_of_the_mean_size": 1.6, "mean_absolute_difference_in_changes_between_members_as_percent_of_their_mean_size": 1.9}}}]}